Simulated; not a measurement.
{"material": "amorphous Si₇₃Al₂₇ oxynitride with 20% N", "family": "silicate, aluminate and oxynitride glasses", "design": {"Al": 27, "Mg": 0, "Sr": 0, "La": 0, "Y": 0, "Sc": 0, "Ta": 0, "Ti": 0, "nitrogen": 20}, "nominal_atomic_percent": {"Si": 27.08, "Al": 10.02, "O": 50.32, "N": 12.58}, "method": "One small cell of this glass, which a learned potential quenched from the melt. r²SCAN in the DFT code relaxed the atoms without spin, in a cell whose volume the potential had set, and HSE06 was run on the result. A gap lies between a cell's highest filled and lowest empty levels at Γ, so tail and defect states count. The formation energy is from the elements' crystals and O₂ and N₂ molecules, with no correction. The quench is many orders of magnitude faster than any real melt's, and the glass has no hydrogen or pores, so a deposited film may be denser or lighter. This composition may crystallise, unmix or lose nitrogen when it is really melted.", "check_against_measurements": "None of these values has been checked against measurements.", "atoms_in_the_cell": {"Al": 8, "N": 10, "O": 39, "Si": 21}, "shows_crystalline_order": false, "formation_energy_ev_per_atom": -2.509, "r2scan_gap_ev": 4.362, "hse06_gap_ev": 5.345, "relaxation": {"converged": true, "steps": 9, "energy_change_ev": -0.101, "largest_force_left_ev_per_angstrom": 0.028}, "structure_from_the_learned_potential": {"cubic_cell_side_angstrom": 10.076, "positions_angstrom": {"Al": [[2.751, 2.181, 3.844], [3.966, 0.236, 8.456], [6.29, 5.628, 0.205], [7.997, 4.155, 1.476], [4.181, 3.082, 7.635], [5.502, 0.416, 4.358], [4.364, 7.932, 2.559], [0.806, 4.095, 0.048]], "N": [[0.458, 1.45, 6.959], [10.069, 7.758, 1.442], [5.922, 4.939, 4.523], [1.345, 5.761, 3.464], [1.925, 0.634, 5.03], [9.513, 9.91, 9.222], [2.774, 6.912, 7.994], [3.541, 1.488, 7.197], [1.257, 3.065, 4.579], [4.963, 8.805, 8.171]], "O": [[9.206, 1.268, 4.366], [2.268, 9.568, 7.801], [7.048, 4.562, 7.178], [4.439, 4.042, 6.187], [3.183, 4.23, 8.423], [2.526, 8.136, 5.667], [4.132, 9.286, 3.953], [1.756, 8.546, 3.247], [3.953, 9.056, 1.355], [5.013, 6.229, 9.379], [7.566, 6.613, 5.595], [7.721, 8.603, 7.509], [6.041, 9.639, 5.78], [7.51, 6.741, 0.697], [1.514, 9.935, 0.82], [8.083, 5.659, 3.182], [9.463, 5.054, 0.859], [0.818, 5.082, 8.699], [8.28, 2.684, 2.269], [7.278, 4.184, 9.779], [5.913, 7.304, 3.04], [2.064, 4.314, 1.249], [9.294, 7.175, 9.076], [3.705, 1.002, 9.956], [5.513, 6.854, 6.838], [3.601, 6.389, 2.239], [5.698, 2.658, 8.351], [4.636, 2.097, 4.41], [6.862, 0.694, 3.338], [8.287, 2.283, 8.157], [9.541, 5.006, 5.248], [0.335, 2.459, 9.666], [6.226, 4.813, 1.819], [2.922, 1.278, 2.417], [9.605, 7.519, 4.19], [0.275, 8.19, 7.083], [1.845, 5.215, 6.207], [3.49, 4.019, 3.493], [9.137, 0.217, 1.932]], "Si": [[2.632, 5.15, 2.479], [4.449, 7.178, 8.24], [0.421, 1.721, 5.206], [6.42, 5.8, 3.131], [6.394, 5.58, 6.091], [0.665, 7.347, 3.02], [1.888, 8.091, 7.152], [2.557, 9.211, 4.468], [7.109, 3.376, 8.337], [9.191, 8.531, 8.211], [1.031, 4.73, 4.88], [9.102, 6.683, 0.517], [2.137, 5.277, 7.829], [10.057, 9.505, 0.839], [8.324, 1.215, 2.949], [9.706, 1.525, 8.544], [6.201, 8.67, 7.018], [8.747, 6.228, 4.593], [3.045, 0.302, 1.156], [4.702, 3.763, 4.642], [2.082, 0.883, 6.819]]}}, "structure_relaxed_by_dft": {"cubic_cell_side_angstrom": 10.076, "positions_angstrom": {"Al": [[2.74, 2.189, 3.84], [3.986, 0.245, 8.452], [6.305, 5.631, 0.175], [8.008, 4.088, 1.412], [4.204, 3.093, 7.638], [5.491, 0.425, 4.393], [4.352, 7.942, 2.553], [0.827, 4.096, 0.041]], "N": [[0.485, 1.475, 6.977], [10.041, 7.764, 1.474], [5.925, 4.948, 4.472], [1.329, 5.765, 3.457], [1.929, 0.639, 5.049], [9.516, 9.915, 9.227], [2.766, 6.897, 7.976], [3.582, 1.495, 7.171], [1.231, 3.054, 4.559], [4.969, 8.79, 8.187]], "O": [[9.188, 1.246, 4.393], [2.279, 9.575, 7.791], [7.063, 4.549, 7.164], [4.574, 4.11, 6.219], [3.156, 4.201, 8.409], [2.486, 8.128, 5.653], [4.121, 9.289, 3.968], [1.769, 8.539, 3.231], [3.942, 9.052, 1.339], [5.015, 6.172, 9.326], [7.53, 6.594, 5.608], [7.719, 8.596, 7.534], [6.041, 9.624, 5.795], [7.491, 6.776, 0.661], [1.497, 9.944, 0.841], [8.098, 5.732, 3.199], [9.461, 5.056, 0.864], [0.801, 5.065, 8.679], [8.284, 2.68, 2.297], [7.304, 4.178, 9.749], [5.916, 7.319, 3.0], [2.084, 4.321, 1.245], [9.325, 7.184, 9.102], [3.656, 1.014, 9.934], [5.516, 6.858, 6.828], [3.614, 6.381, 2.232], [5.705, 2.659, 8.381], [4.616, 2.115, 4.455], [6.834, 0.703, 3.345], [8.283, 2.259, 8.136], [9.54, 5.016, 5.263], [0.31, 2.467, 9.679], [6.285, 4.818, 1.796], [2.943, 1.285, 2.422], [9.632, 7.539, 4.244], [0.268, 8.193, 7.09], [1.861, 5.161, 6.189], [3.466, 4.029, 3.532], [9.117, 0.225, 1.935]], "Si": [[2.627, 5.159, 2.489], [4.438, 7.167, 8.228], [0.422, 1.693, 5.208], [6.454, 5.829, 3.099], [6.346, 5.529, 6.08], [0.656, 7.354, 3.039], [1.882, 8.1, 7.152], [2.541, 9.22, 4.466], [7.117, 3.36, 8.314], [9.19, 8.524, 8.229], [1.014, 4.724, 4.867], [9.091, 6.685, 0.539], [2.121, 5.256, 7.812], [10.046, 9.513, 0.855], [8.317, 1.206, 2.97], [9.704, 1.531, 8.551], [6.193, 8.633, 7.014], [8.743, 6.252, 4.625], [3.037, 0.304, 1.15], [4.709, 3.784, 4.646], [2.106, 0.892, 6.827]]}}, "run_times": ["a learned potential's quench at 7 K/ps in LAMMPS, 4 melts to a run, 4 runs (399 atoms): 3,354 to 4,564 s each on 4 vCPUs (AMD EPYC, Intel Xeon).", "a learned potential's quench of 6 small cells in LAMMPS (81 atoms): 190 s on 4 vCPUs (Intel Xeon).", "r²SCAN relaxation, 6 runs (78 to 81 atoms): 18 to 36 s each on 16 vCPUs (AMD EPYC, Intel Xeon).", "r²SCAN single point, 6 runs (78 to 81 atoms): 6 to 14 s each on 16 vCPUs (AMD EPYC, Intel Xeon).", "HSE06 single point, 6 runs (78 to 81 atoms): 15 to 30 s each on 16 vCPUs (AMD EPYC, Intel Xeon)."]}